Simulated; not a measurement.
{"formula": "SrMn5P3", "space_group": "Cmcm", "property": "Bader charges", "method": {"name": "r²SCAN, with Bader's analysis of the density", "program": "our DFT code", "known_error": "In our tests on over 100 crystals, our DFT code's and VASP's mean charges of an element differed by 0.01 e in the median, and by about 0.3 e at most, in perchlorates, where our DFT code's match a calculation with all the electrons."}, "notes": ["Sites are numbered by element in the order of the structure's list, and are given only where an element's atoms differ by 0.05 e or more.", "A Bader charge is not an oxidation state: in a salt it's usually smaller, and in an alloy it also counts how the atoms share the space.", "Our own script averages the atoms' charges, and gives any maximum of the density on a bond between two like atoms of a non-metal or metalloid to those atoms.", "Electrons between the atoms, as in an electride, count as an atom's unless the density has a maximum there.", "The remaining notes are on the crystal's structure and ground state.", "r²SCAN can give a metal moments that are too large, or that the real one lacks, and can choose the wrong order.", "r²SCAN's large moments on Mn made several metals' volumes over 5% too large in our tests."], "structure": {"cell": {"a": 3.874, "b": 12.595, "c": 11.832}, "sites": [["Sr", "4c", 0, 0.1616, 0.25], ["Mn", "4a", 0, 0, 0], ["Mn", "8f", 0, 0.1949, 0.5594], ["Mn", "8f", 0, 0.4448, 0.1419], ["P", "4c", 0, 0.8815, 0.25], ["P", "8f", 0, 0.3788, 0.5477]], "relaxed_in": "r²SCAN", "starting_structure": "a guess, made by putting other elements into another crystal's structure, and relaxing or resizing it with learned potentials"}, "values": {"mean_charges_e": {"Sr": 1.41, "Mn": 0.56, "P": -1.4}, "charges_of_unlike_sites_e": {"Mn1": 0.57, "Mn2": 0.59, "Mn3": 0.51}, "mean_basin_volumes_Å3": {"Sr": 18.3, "Mn": 12.5, "P": 21.2}}, "ground_state": {"method": "r²SCAN", "program": "our DFT code", "energy_above_hull_meV_per_atom": 66, "magnetic_order": "antiferromagnetic"}, "run_times": {"this_property": ["Our DFT code, r²SCAN single point with Bader charges (36 atoms, 162 k-points, spin-polarised): 3.2 min on 16 vCPUs (Intel Xeon)."]}}